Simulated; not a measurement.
{"title": "Ordered monolayers of R–C≡CH (R = octyl) on bare Rh(111)", "method": "Plane-wave PAW DFT in VASP 6.6.1, at 0 K with no vibrations. rev-vdW-DF2 relaxed the structures, and r²SCAN+rVV10, optB88-vdW and BEEF-vdW are single points on those. The three vdW-DFs use VASP's recommended PAW datasets at 500 eV, and r²SCAN+rVV10 harder ones at 600 eV. The single points have real-space projectors, a dipole correction and on a metal a finer mesh of k-points than the relaxations. Smearing is Gaussian, of 0.15 eV on a metal and otherwise 0.03, and energies are extrapolated to none. At each density, rigid molecules with extended chains were packed from random starts, the learned potential PET-MAD-S with D3 relaxed and varied the best of those, and DFT relaxed the lowest few. The free molecule is the lowest of up to four conformers, with its chain extended.", "known_errors": "This kind of calculation missed our marks against measured monolayers, each of which was compared at its measured density, or else at the one with the lowest energy per molecule. For 33 layers the change of work function was off by 0.5 to 0.6 eV (69 to 87%, by the functional), mostly too negative, which is about as poor as guessing one value. Only 8 of those were measured from a clean face, and there rev-vdW-DF2 was off by 0.4 eV (56%). The tilts of 22 were off by 23° (109%), mostly too large. The thicknesses of 13 were off by 18%, and the densities of 18 by 19%, both mostly too small. The energies are unchecked. A second, harder search of 55 random layers found a packing over 0.1 eV lower for 3 of them, by up to 0.3 eV (16%). It moved their changes of work function, which depend strongly on the packing, by about 0.14 eV (12%) on average, and by up to 1.6 eV. Finer k-points moved 16 layers' energies by at most 0.02 eV (0.3% on average). The layer is a perfect crystal with at most three molecules in its cell, on a flat face. So small a cell can space the heads unevenly, which overstates a layer's crowding. A real layer has disordered chains, domains and pinholes, and may rebuild the face, as thiolates do on Cu, Ag and Au by binding adatoms. The search started from the stated form of the head, with acidic protons free to move, so another form may be lower. No barrier to forming the layer, or to its falling apart, was calculated. The energies leave out the entropy that a gas loses on binding, and any solvent, so they don't by themselves say which density forms. ", "face": {"name": "bare Rh(111)", "made": "The slab was cut from the bulk crystal, with 4 atomic layers. The lowest 2 are held at the bulk's places. It keeps the lattice constants of r²SCAN+rVV10, and was relaxed again in each layer's own cell.", "caveat": "In r²SCAN+rVV10 this slab is slightly lower with weak magnetic moments, which are probably an artefact of the functional."}, "molecule": {"formula": "C₁₀H₁₈", "smiles": "C#CCCCCCCCC", "R": "octyl"}, "equation": "R–C≡CH → RCC* + ½ H₂", "notation": "* marks what is on the face, and a negative energy is downhill from the clean face and the gas. A tilt is from the face's normal, and the thickness runs from the clean face's highest atom to each molecule's highest, both other than H, and is averaged over the cell's molecules. The change of work function is that of the vacuum level over the face, against that under the slab.", "layers": [{"molecules_per_nm²": 5.36, "area_per_molecule_Å²": 18.6, "molecules_in_the_cell": 1, "k_points": "10×10", "energy_of_the_equation_per_molecule_eV": {"rev-vdW-DF2": -2.56, "r²SCAN+rVV10": -2.76, "optB88-vdW": -2.67, "BEEF-vdW": -1.97}, "energy_per_area_in_rev-vdW-DF2_eV_per_nm²": -13.7, "change_of_work_function_eV": {"rev-vdW-DF2": -1.57, "r²SCAN+rVV10": -1.51, "optB88-vdW": -1.51, "BEEF-vdW": -1.39}, "work_function_of_the_clean_slab_eV": {"rev-vdW-DF2": 5.46, "r²SCAN+rVV10": 5.25, "optB88-vdW": 5.46, "BEEF-vdW": 5.36}, "tilt_of_each_tail_degrees": [4], "thickness_Å": 12.0, "gauche_bonds_within_the_cell's_tails": 0, "each_molecule's_bonds_to_the_face_Å": ["C–Rh 1.96, C–Rh 2.03, C–Rh 2.04, C–Rh 2.13, C–Rh 2.14"], "packings_relaxed_with_the_potential": 50, "DFT's_other_packings_above_it_eV_per_molecule": [0.01, 0.27]}, {"molecules_per_nm²": 4.6, "area_per_molecule_Å²": 21.7, "molecules_in_the_cell": 2, "k_points": "5×9", "energy_of_the_equation_per_molecule_eV": {"rev-vdW-DF2": -2.62, "r²SCAN+rVV10": -2.84, "optB88-vdW": -2.73, "BEEF-vdW": -1.93}, "energy_per_area_in_rev-vdW-DF2_eV_per_nm²": -12.0, "change_of_work_function_eV": {"rev-vdW-DF2": -1.46, "r²SCAN+rVV10": -1.4, "optB88-vdW": -1.42, "BEEF-vdW": -1.28}, "work_function_of_the_clean_slab_eV": {"rev-vdW-DF2": 5.46, "r²SCAN+rVV10": 5.25, "optB88-vdW": 5.46, "BEEF-vdW": 5.36}, "tilt_of_each_tail_degrees": [35, 38], "thickness_Å": 10.2, "gauche_bonds_within_the_cell's_tails": 0, "each_molecule's_bonds_to_the_face_Å": ["C–Rh 1.97, C–Rh 2.03, C–Rh 2.06, C–Rh 2.13, C–Rh 2.15, C–Rh 2.64", "C–Rh 1.97, C–Rh 2.03, C–Rh 2.06, C–Rh 2.10, C–Rh 2.15"], "packings_relaxed_with_the_potential": 80, "DFT's_other_packings_above_it_eV_per_molecule": [0.02, 0.02]}, {"molecules_per_nm²": 4.02, "area_per_molecule_Å²": 24.9, "molecules_in_the_cell": 1, "k_points": "9×9", "energy_of_the_equation_per_molecule_eV": {"rev-vdW-DF2": -2.65, "r²SCAN+rVV10": -2.92, "optB88-vdW": -2.74, "BEEF-vdW": -1.95}, "energy_per_area_in_rev-vdW-DF2_eV_per_nm²": -10.7, "change_of_work_function_eV": {"rev-vdW-DF2": -1.49, "r²SCAN+rVV10": -1.45, "optB88-vdW": -1.45, "BEEF-vdW": -1.33}, "work_function_of_the_clean_slab_eV": {"rev-vdW-DF2": 5.46, "r²SCAN+rVV10": 5.24, "optB88-vdW": 5.45, "BEEF-vdW": 5.35}, "tilt_of_each_tail_degrees": [46], "thickness_Å": 9.0, "gauche_bonds_within_the_cell's_tails": 0, "each_molecule's_bonds_to_the_face_Å": ["C–Rh 1.91, C–Rh 2.10, C–Rh 2.14, C–Rh 2.14, C–Rh 2.19"], "packings_relaxed_with_the_potential": 58, "DFT's_other_packings_above_it_eV_per_molecule": [0.02, 0.02]}], "between_the_densities": {"molecules_per_nm²_with_the_lowest_energy_per_molecule": {"rev-vdW-DF2": 4.02, "r²SCAN+rVV10": 4.02, "optB88-vdW": 4.02, "BEEF-vdW": 5.36}, "one_density_is_within_0.05_eV_of_the_lowest_in_every_method": true, "energy_of_each_added_molecule_eV": {"from 4.02 to 4.60 per nm²": {"rev-vdW-DF2": -2.4, "r²SCAN+rVV10": -2.3, "optB88-vdW": -2.7, "BEEF-vdW": -1.8}, "from 4.60 to 5.36 per nm²": {"rev-vdW-DF2": -2.2, "r²SCAN+rVV10": -2.3, "optB88-vdW": -2.3, "BEEF-vdW": -2.2}}, "note": "An added molecule's energy is a small difference between two layers, which magnifies their errors several times."}, "structure_of_one_layer": {"molecules_per_nm²": 4.6, "cell_Å": [[-6.696, -6.959, 0.0], [4.018, -2.32, 0.0], [0.0, 0.0, 36.0]], "atoms_Å": ["Rh 2.68 -3.09 1.00 held", "Rh 0.00 -1.55 3.19 held", "Rh 1.34 -2.31 5.39", "Rh 2.62 -3.11 7.56", "Rh 0.00 -3.09 1.00 held", "Rh 1.34 -3.87 3.19 held", "Rh -1.34 -2.33 5.37", "Rh -0.03 -3.05 7.57", "Rh -2.68 -7.73 1.00 held", "Rh -5.36 -6.19 3.19 held", "Rh -4.03 -6.97 5.35", "Rh -2.70 -7.66 7.53", "Rh 1.34 -0.77 1.00 held", "Rh 2.68 -1.55 3.19 held", "Rh 0.00 -0.02 5.35", "Rh 1.34 -0.75 8.02", "Rh -1.34 -5.41 1.00 held", "Rh 0.00 -6.19 3.19 held", "Rh -2.67 -4.63 5.36", "Rh -1.41 -5.45 7.55", "Rh -4.02 -5.41 1.00 held", "Rh -2.68 -6.19 3.19 held", "Rh -1.33 -6.96 5.35", "Rh -4.05 -5.39 7.51", "Rh -2.68 -3.09 1.00 held", "Rh -1.34 -3.87 3.19 held", "Rh 0.02 -4.65 5.35", "Rh -2.69 -3.11 7.98", "C -0.27 -4.59 8.91", "C -1.09 -3.55 9.35", "C -1.26 -2.88 10.68", "C -0.00 -2.77 11.56", "C -0.28 -1.81 12.73", "C 0.85 -1.67 13.74", "C 0.53 -0.62 14.81", "C 1.65 -0.41 15.83", "C 1.32 0.66 16.88", "C 2.45 0.89 17.88", "H -1.66 -1.87 10.51", "H -2.05 -3.43 11.23", "H 0.30 -3.76 11.93", "H 0.83 -2.39 10.95", "H -1.20 -2.14 13.26", "H -0.53 -0.82 12.31", "H 1.79 -1.38 13.22", "H 1.06 -2.64 14.22", "H 0.30 0.34 14.32", "H -0.39 -0.91 15.34", "H 1.88 -1.36 16.34", "H 2.58 -0.12 15.30", "H 1.07 1.60 16.36", "H 0.40 0.35 17.42", "H 2.68 -0.02 18.44", "H 2.19 1.68 18.61", "H 3.37 1.21 17.36", "C -2.95 -9.17 8.91", "C -3.70 -8.06 9.34", "C -3.64 -7.27 10.61", "C -2.27 -7.25 11.31", "C -2.32 -6.33 12.53", "C -1.03 -6.25 13.34", "C -1.16 -5.29 14.52", "C 0.07 -5.20 15.42", "C -0.14 -4.24 16.59", "C 1.07 -4.12 17.52", "H -3.95 -6.23 10.38", "H -4.40 -7.67 11.30", "H -1.99 -8.27 11.61", "H -1.50 -6.89 10.60", "H -3.14 -6.66 13.20", "H -2.61 -5.31 12.20", "H -0.20 -5.92 12.67", "H -0.75 -7.25 13.70", "H -1.40 -4.28 14.13", "H -2.03 -5.59 15.13", "H 0.33 -6.20 15.80", "H 0.95 -4.87 14.82", "H -0.40 -3.24 16.20", "H -1.01 -4.58 17.17", "H 1.33 -5.10 17.96", "H 0.88 -3.41 18.34", "H 1.96 -3.77 16.97"]}, "run_times": ["rev-vdW-DF2 relaxation of a molecule in VASP, with the learned potential PET-MAD-S choosing the steps (28 atoms): 249 s on 32 vCPUs (AMD EPYC).", "single points of a molecule in VASP, in rev-vdW-DF2, optB88-vdW, BEEF-vdW (28 atoms): 320 s on 32 vCPUs (AMD EPYC).", "single points of a molecule in VASP, in r²SCAN+rVV10 (28 atoms): 280 s on 32 vCPUs (AMD EPYC).", "rev-vdW-DF2 relaxation of a molecule in VASP, with the learned potential PET-MAD-S choosing the steps (2 atoms): 160 s on 8 vCPUs (AMD EPYC).", "single points of a molecule in VASP, in rev-vdW-DF2, optB88-vdW, BEEF-vdW (2 atoms): 206 s on 8 vCPUs (AMD EPYC).", "single points of a molecule in VASP, in r²SCAN+rVV10 (2 atoms): 183 s on 8 vCPUs (AMD EPYC).", "search over packings with the learned potential PET-MAD-S and D3, 2 runs (39 to 43 atoms): 181 to 185 s each on 16 vCPUs (AMD EPYC, Intel Xeon).", "rev-vdW-DF2 relaxation in VASP, with the learned potential PET-MAD-S choosing the steps, 13 runs (12 to 43 atoms): 808 to 2,647 s each on 16 vCPUs (AMD EPYC, Intel Xeon).", "single points in VASP, in rev-vdW-DF2, optB88-vdW, BEEF-vdW, 7 runs (12 to 43 atoms): 1,677 to 5,321 s each on 16 vCPUs (AMD EPYC, Intel Xeon).", "single points in VASP, in r²SCAN+rVV10, 6 runs (12 to 82 atoms): 1,604 to 7,789 s each on 32 vCPUs (AMD EPYC, Intel Xeon).", "single points in VASP, in rev-vdW-DF2, with spin, 2 runs (39 to 43 atoms): 1,018 to 1,199 s each on 16 vCPUs (AMD EPYC, Intel Xeon).", "search over packings with the learned potential PET-MAD-S and D3 (82 atoms): 458 s on 32 vCPUs (AMD EPYC).", "rev-vdW-DF2 relaxation in VASP, with the learned potential PET-MAD-S choosing the steps, 3 runs (82 atoms): 1,592 to 5,360 s each on 32 vCPUs (AMD EPYC, Intel Xeon).", "single points in VASP, in rev-vdW-DF2, optB88-vdW, BEEF-vdW (82 atoms): 4,666 s on 32 vCPUs (AMD EPYC).", "single points in VASP, in rev-vdW-DF2, with spin (82 atoms): 1,606 s on 32 vCPUs (AMD EPYC)."]}